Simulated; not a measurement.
{"series": "Thermal ALD from Ni(iPr-dad)2 and SiH2Cl2", "what_changes": "the film or its face", "about": "These values are gathered from the members' own records, and the series may have further members that aren't given here. A pair of members is compared in the methods that have both. The methods disagree on it if two put it in opposite orders, each by more than any stated margin, and it's otherwise too close to tell if one is within that margin. Signs are counted likewise. A percentage is null where the mean size is within the margin. Agreement between methods doesn't show that they're right.", "quantities": [{"quantity": "the lowest temperature at which the film grows, limited or not, in K", "methods_and_checks": ["Our own mean-field simulations of thermal ALD on one face of the film, every 25 °C from 50 to 650 °C, with rate constants from plane-wave DFT: rev-vdW-DF2's structures and vibrations, and each functional's single points. Doses are 10 Pa of the precursor for 2 s and 100 Pa of each co-reactant for 10 s. optB88-vdW is close kin to rev-vdW-DF2, and RPBE has no dispersion, which can give a molecule a false barrier to landing. The model has only the film's own surface and buries free carbon only where a quantity says so, so it can miss the decomposition that ends a real window. It assumes that by-products never return, so that an uphill cycle can run, that a dose of Si or B limits itself, and that just one layer of a compound film can react in a cycle, and mixes freely. It also assumes that H and a co-reactant's own species don't crowd the precursor's, though in DFT's layers they do. Many windows rest on that, so a note gives rev-vdW-DF2's value with shared crowding where it differs. Each cycle has its own list of steps, whose choice can change a carbon-bearing precursor's growth hundreds of times, and decide whether there is any. A full layer can jam, since a step's products need their whole size in it, which can give a false lack of growth. Growth can be very sensitive to those sizes: making one residue 7% smaller cut one cycle's a hundredfold, and giving fragments that differ only in H their own sizes, in place of one, moved some onsets by over 200 K, in several functionals alike. Growth counts as the film's where it's near its composition, the precursor doesn't go on depositing with its residues, and no one foreign solid stays favoured, with over one atom a nm² of its foreign elements on the face, through all the doses (in unlimited growth, the precursor's) of the last cycle, or of most of the last ones where they swing. One usually is after some dose, so a real film may be impure. Growth doesn't count as self-limited where a longer dose of the precursor, or of a co-reactant with Al or Zn, was found to raise the deposit steeply, to several layers. All four functionals put every checked deposition from a halide, a carbonyl or RuO4 too far uphill, by about half of its enthalpy's mean size, so a lack of growth, or etching, may be false even where they agree. This model missed our pass mark against published processes (70% of each outcome right, and temperatures within 50 K, better than guessing their median and 75% in order). So did an earlier version, whose cases guided its changes. It ran at its own doses, on flat faces, and is fitted to no case, but wasn't built blind to any. Growth counted, self-limited or not, at any temperature that the paper tried, unless one foreign solid stayed favoured. The figures are rev-vdW-DF2's. Its new cases are too few for a pass. Of 6 processes that grew the metal, it grew it in 3, but all of those are just old cases with one more dose. In 6 that grew an oxide or a nitride, it grew no metal, but nothing else either. For 7 precursors, its temperatures of decomposition were a mean 219 K from the published ones (42% of the absolute temperature; +162 K with its sign), or 120 K (23%; +40 K) if their carbon can become graphite, against 85 K for guessing their median. Many of the published ones are only upper bounds, and one is disputed. On the old cases, which are no test of the changes, it grew the metal in 19 of the 24 that did (RPBE in 4, and rev-vdW-DF2 in 2 if every adsorbate crowds every other), and wrongly in 3 of the 11 that didn't. It was off by 78 K (16%; +58 K) in 18 lowest reported temperatures of growth, against 47 K for guessing, and by 267 K (50%; +255 K) in 8 of decomposition, or 126 K (24%; +37 K) with graphite, against 86 K. Temperatures outside 50 to 650 °C count as those ends, and without graphite 9 of the 15 precursors didn't decompose below 650 °C. Most of the processes that grew the metal burn the ligands of Ru, Rh or Ir, and none confirms the model's growth from a chloride, or of a silicide or an aluminide. The model also missed our pass mark on published processes for Co, Cu, Ni, Pt, W and four nitrides, with no silicide or aluminide among them. They were listed beforehand, but the model was then changed after runs on closely related cycles, and a few weren't calculated. In rev-vdW-DF2 it grew the metal in 13 of 15 that did (7 if every adsorbate crowds every other, and 4 in RPBE), though two of those were only a Cu precursor's own decomposition. The count stayed at 13 until more of nitrogen's steps were added, which made it 14, but that came after these results had been seen, so the gain is no test. It grew the metal in just 2 of 12 more that had been set aside as poorer tests. It grew a conducting nitride in 2 of 10 that did, and only from 450 °C. Of 28 that gave an oxide, another nitride or nothing, it wrongly grew the conductor in 11 (4 with that crowding), and nothing in 14. With O₂ or O₃ as the only co-reactant, all 12 processes of Co, Cu, Ni and W really gave oxides, but it gave the metal in 7. It was off by a mean 122 K (23% of the absolute temperature; +89 K with its sign) in 11 lowest reported temperatures of growth, most of all on the nitrides, against 79 K for guessing their median. In 11 temperatures of decomposition, many only bounds and none on Cu or Ni, it was off by 264 K (51%; +264 K), or 135 K (26%; +84 K) with graphite, against 66 K. Those figures count as 650 °C the 2 that didn't grow below that, and the 7 that didn't decompose (1 with graphite)."], "members": [{"member": "NiSi(010)", "note": "None up to 923 K in rev-vdW-DF2, r²SCAN+rVV10 and optB88-vdW. At 350 and 475 to 500 °C in RPBE the deposit's ratio of Si to Ni is over an eighth off 1, so some or all of it is another silicide or the metal, though it counts as NiSi. Any metal from the precursor by itself grows at this compound face's rates, though it would soon cover the face, so such growth may be false. The precursor's carbon has no sink in the model's main runs, so any that stays shuts the face, and limits the growth by assumption. A lack of deposition by the precursor alone, or a window's upper end, is therefore no sign that it's stable. In the other limit, if its carbon can also become graphite with no barrier, which may be too easy, the precursor alone first goes on depositing at 625 °C in rev-vdW-DF2. Only bare C atoms and chains become graphite, so any other fragments can jam the face, and delay that by over 100 K. Growth counts as self-limited at 225 to 400 °C in RPBE, though it's unlimited at a lower temperature. Only thresholds tell the two apart, so it may still rise in step with the dose. Near or below the simulated amounts of N*, DFT's layers rebuild the face or react, so their saturation is unsure, and a real face may go on reacting."}, {"member": "NiSi(111)", "note": "None up to 923 K in rev-vdW-DF2, r²SCAN+rVV10, optB88-vdW and RPBE. The cycles already deposit from 748 K in rev-vdW-DF2 (solid C) and 698 K in optB88-vdW (solid C), and only the favouring of that solid keeps this from counting. How much of it would form wasn't calculated. Any metal from the precursor by itself grows at this compound face's rates, though it would soon cover the face, so such growth may be false. The precursor's carbon has no sink in the model's main runs, so any that stays shuts the face, and limits the growth by assumption. A lack of deposition by the precursor alone, or a window's upper end, is therefore no sign that it's stable. In the other limit, if its carbon can also become graphite with no barrier, which may be too easy, the precursor alone first goes on depositing at 375 °C in rev-vdW-DF2. Only bare C atoms and chains become graphite, so any other fragments can jam the face, and delay that by over 100 K. "}, {"member": "NiSi₂(111)", "note": "None up to 923 K in r²SCAN+rVV10, optB88-vdW and RPBE. With shared crowding, none. The cycles already deposit from 598 K in rev-vdW-DF2 (solid C), 673 K in r²SCAN+rVV10 (solid C) and 648 K in optB88-vdW (solid C), and only the favouring of that solid keeps this from counting. How much of it would form wasn't calculated. Any metal from the precursor by itself grows at this compound face's rates, though it would soon cover the face, so such growth may be false. The precursor's carbon has no sink in the model's main runs, so any that stays shuts the face, and limits the growth by assumption. A lack of deposition by the precursor alone, or a window's upper end, is therefore no sign that it's stable. In the other limit, if its carbon can also become graphite with no barrier, which may be too easy, the precursor alone first goes on depositing at 400 °C in rev-vdW-DF2. Only bare C atoms and chains become graphite, so any other fragments can jam the face, and delay that by over 100 K. Near or below the simulated amounts of Cl*, DFT's layers rebuild the face or react, so their saturation is unsure, and a real face may go on reacting.", "rev-vdW-DF2": 898.0}, {"member": "δ-Ni₂Si(100)", "note": "None up to 923 K in rev-vdW-DF2, r²SCAN+rVV10, optB88-vdW and RPBE. Any metal from the precursor by itself grows at this compound face's rates, though it would soon cover the face, so such growth may be false. At 250 to 275 °C in optB88-vdW the deposit rises in step with the precursor's dose, though the precursor alone deposits almost nothing. That run has only the shared steps, and may crowd the precursor's own O, N or Si differently, so either result may be false. The precursor's carbon has no sink in the model's main runs, so any that stays shuts the face, and limits the growth by assumption. A lack of deposition by the precursor alone, or a window's upper end, is therefore no sign that it's stable. In the other limit, if its carbon can also become graphite with no barrier, which may be too easy, the precursor alone first goes on depositing at 225 °C in rev-vdW-DF2. Only bare C atoms and chains become graphite, so any other fragments can jam the face, and delay that by over 100 K. Growth counts as self-limited at 325 to 650 °C in r²SCAN+rVV10, though it's unlimited at a lower temperature. Only thresholds tell the two apart, so it may still rise in step with the dose. In rev-vdW-DF2 at 300 °C a dose converts or removes nearly all of the main solid in the one layer within reach, so with a deeper reach it might go on."}]}, {"quantity": "the lowest temperature at which the precursor by itself goes on depositing its metal, or a carbide, nitride, oxide or phosphide of it, in K", "methods_and_checks": ["Our own mean-field simulations of thermal ALD on one face of the film, every 25 °C from 50 to 650 °C, with rate constants from plane-wave DFT: rev-vdW-DF2's structures and vibrations, and each functional's single points. Doses are 10 Pa of the precursor for 2 s and 100 Pa of each co-reactant for 10 s. optB88-vdW is close kin to rev-vdW-DF2, and RPBE has no dispersion, which can give a molecule a false barrier to landing. The model has only the film's own surface and buries free carbon only where a quantity says so, so it can miss the decomposition that ends a real window. It assumes that by-products never return, so that an uphill cycle can run, that a dose of Si or B limits itself, and that just one layer of a compound film can react in a cycle, and mixes freely. It also assumes that H and a co-reactant's own species don't crowd the precursor's, though in DFT's layers they do. Many windows rest on that, so a note gives rev-vdW-DF2's value with shared crowding where it differs. Each cycle has its own list of steps, whose choice can change a carbon-bearing precursor's growth hundreds of times, and decide whether there is any. A full layer can jam, since a step's products need their whole size in it, which can give a false lack of growth. Growth can be very sensitive to those sizes: making one residue 7% smaller cut one cycle's a hundredfold, and giving fragments that differ only in H their own sizes, in place of one, moved some onsets by over 200 K, in several functionals alike. Growth counts as the film's where it's near its composition, the precursor doesn't go on depositing with its residues, and no one foreign solid stays favoured, with over one atom a nm² of its foreign elements on the face, through all the doses (in unlimited growth, the precursor's) of the last cycle, or of most of the last ones where they swing. One usually is after some dose, so a real film may be impure. Growth doesn't count as self-limited where a longer dose of the precursor, or of a co-reactant with Al or Zn, was found to raise the deposit steeply, to several layers. All four functionals put every checked deposition from a halide, a carbonyl or RuO4 too far uphill, by about half of its enthalpy's mean size, so a lack of growth, or etching, may be false even where they agree. This model missed our pass mark against published processes (70% of each outcome right, and temperatures within 50 K, better than guessing their median and 75% in order). So did an earlier version, whose cases guided its changes. It ran at its own doses, on flat faces, and is fitted to no case, but wasn't built blind to any. Growth counted, self-limited or not, at any temperature that the paper tried, unless one foreign solid stayed favoured. The figures are rev-vdW-DF2's. Its new cases are too few for a pass. Of 6 processes that grew the metal, it grew it in 3, but all of those are just old cases with one more dose. In 6 that grew an oxide or a nitride, it grew no metal, but nothing else either. For 7 precursors, its temperatures of decomposition were a mean 219 K from the published ones (42% of the absolute temperature; +162 K with its sign), or 120 K (23%; +40 K) if their carbon can become graphite, against 85 K for guessing their median. Many of the published ones are only upper bounds, and one is disputed. On the old cases, which are no test of the changes, it grew the metal in 19 of the 24 that did (RPBE in 4, and rev-vdW-DF2 in 2 if every adsorbate crowds every other), and wrongly in 3 of the 11 that didn't. It was off by 78 K (16%; +58 K) in 18 lowest reported temperatures of growth, against 47 K for guessing, and by 267 K (50%; +255 K) in 8 of decomposition, or 126 K (24%; +37 K) with graphite, against 86 K. Temperatures outside 50 to 650 °C count as those ends, and without graphite 9 of the 15 precursors didn't decompose below 650 °C. Most of the processes that grew the metal burn the ligands of Ru, Rh or Ir, and none confirms the model's growth from a chloride, or of a silicide or an aluminide. The model also missed our pass mark on published processes for Co, Cu, Ni, Pt, W and four nitrides, with no silicide or aluminide among them. They were listed beforehand, but the model was then changed after runs on closely related cycles, and a few weren't calculated. In rev-vdW-DF2 it grew the metal in 13 of 15 that did (7 if every adsorbate crowds every other, and 4 in RPBE), though two of those were only a Cu precursor's own decomposition. The count stayed at 13 until more of nitrogen's steps were added, which made it 14, but that came after these results had been seen, so the gain is no test. It grew the metal in just 2 of 12 more that had been set aside as poorer tests. It grew a conducting nitride in 2 of 10 that did, and only from 450 °C. Of 28 that gave an oxide, another nitride or nothing, it wrongly grew the conductor in 11 (4 with that crowding), and nothing in 14. With O₂ or O₃ as the only co-reactant, all 12 processes of Co, Cu, Ni and W really gave oxides, but it gave the metal in 7. It was off by a mean 122 K (23% of the absolute temperature; +89 K with its sign) in 11 lowest reported temperatures of growth, most of all on the nitrides, against 79 K for guessing their median. In 11 temperatures of decomposition, many only bounds and none on Cu or Ni, it was off by 264 K (51%; +264 K), or 135 K (26%; +84 K) with graphite, against 66 K. Those figures count as 650 °C the 2 that didn't grow below that, and the 7 that didn't decompose (1 with graphite)."], "members": [{"member": "NiSi(010)", "note": "With shared crowding, none. Any metal from the precursor by itself grows at this compound face's rates, though it would soon cover the face, so such growth may be false. The precursor's carbon has no sink in the model's main runs, so any that stays shuts the face, and limits the growth by assumption. A lack of deposition by the precursor alone, or a window's upper end, is therefore no sign that it's stable. In the other limit, if its carbon can also become graphite with no barrier, which may be too easy, the precursor alone first goes on depositing at 625 °C in rev-vdW-DF2. Only bare C atoms and chains become graphite, so any other fragments can jam the face, and delay that by over 100 K. Near or below the simulated amounts of N*, DFT's layers rebuild the face or react, so their saturation is unsure, and a real face may go on reacting.", "rev-vdW-DF2": 748.0, "r²SCAN+rVV10": 823.0, "optB88-vdW": 873.0}, {"member": "NiSi(111)", "note": "No temperature can be given in r²SCAN+rVV10 and RPBE. With shared crowding, 673 K. Any metal from the precursor by itself grows at this compound face's rates, though it would soon cover the face, so such growth may be false. The precursor's carbon has no sink in the model's main runs, so any that stays shuts the face, and limits the growth by assumption. A lack of deposition by the precursor alone, or a window's upper end, is therefore no sign that it's stable. In the other limit, if its carbon can also become graphite with no barrier, which may be too easy, the precursor alone first goes on depositing at 375 °C in rev-vdW-DF2. Only bare C atoms and chains become graphite, so any other fragments can jam the face, and delay that by over 100 K.", "rev-vdW-DF2": 873.0, "optB88-vdW": 873.0}, {"member": "NiSi₂(111)", "note": "No temperature can be given in RPBE. With shared crowding, 723 K. Any metal from the precursor by itself grows at this compound face's rates, though it would soon cover the face, so such growth may be false. The precursor's carbon has no sink in the model's main runs, so any that stays shuts the face, and limits the growth by assumption. A lack of deposition by the precursor alone, or a window's upper end, is therefore no sign that it's stable. In the other limit, if its carbon can also become graphite with no barrier, which may be too easy, the precursor alone first goes on depositing at 400 °C in rev-vdW-DF2. Only bare C atoms and chains become graphite, so any other fragments can jam the face, and delay that by over 100 K.", "rev-vdW-DF2": 673.0, "r²SCAN+rVV10": 698.0, "optB88-vdW": 673.0}, {"member": "δ-Ni₂Si(100)", "note": "No temperature can be given in RPBE. With shared crowding, 523 K. Any metal from the precursor by itself grows at this compound face's rates, though it would soon cover the face, so such growth may be false. At 250 to 275 °C in optB88-vdW the deposit rises in step with the precursor's dose, though the precursor alone deposits almost nothing. That run has only the shared steps, and may crowd the precursor's own O, N or Si differently, so either result may be false. The precursor's carbon has no sink in the model's main runs, so any that stays shuts the face, and limits the growth by assumption. A lack of deposition by the precursor alone, or a window's upper end, is therefore no sign that it's stable. In the other limit, if its carbon can also become graphite with no barrier, which may be too easy, the precursor alone first goes on depositing at 225 °C in rev-vdW-DF2. Only bare C atoms and chains become graphite, so any other fragments can jam the face, and delay that by over 100 K.", "rev-vdW-DF2": 498.0, "r²SCAN+rVV10": 548.0}]}, {"quantity": "the lowest temperature at which one dose of the precursor by itself leaves a C atom a nm² in broken ligands, in K", "methods_and_checks": ["Our own mean-field simulations of thermal ALD on one face of the film, every 25 °C from 50 to 650 °C, with rate constants from plane-wave DFT: rev-vdW-DF2's structures and vibrations, and each functional's single points. Doses are 10 Pa of the precursor for 2 s and 100 Pa of each co-reactant for 10 s. optB88-vdW is close kin to rev-vdW-DF2, and RPBE has no dispersion, which can give a molecule a false barrier to landing. The model has only the film's own surface and buries free carbon only where a quantity says so, so it can miss the decomposition that ends a real window. It assumes that by-products never return, so that an uphill cycle can run, that a dose of Si or B limits itself, and that just one layer of a compound film can react in a cycle, and mixes freely. It also assumes that H and a co-reactant's own species don't crowd the precursor's, though in DFT's layers they do. Many windows rest on that, so a note gives rev-vdW-DF2's value with shared crowding where it differs. Each cycle has its own list of steps, whose choice can change a carbon-bearing precursor's growth hundreds of times, and decide whether there is any. A full layer can jam, since a step's products need their whole size in it, which can give a false lack of growth. Growth can be very sensitive to those sizes: making one residue 7% smaller cut one cycle's a hundredfold, and giving fragments that differ only in H their own sizes, in place of one, moved some onsets by over 200 K, in several functionals alike. Growth counts as the film's where it's near its composition, the precursor doesn't go on depositing with its residues, and no one foreign solid stays favoured, with over one atom a nm² of its foreign elements on the face, through all the doses (in unlimited growth, the precursor's) of the last cycle, or of most of the last ones where they swing. One usually is after some dose, so a real film may be impure. Growth doesn't count as self-limited where a longer dose of the precursor, or of a co-reactant with Al or Zn, was found to raise the deposit steeply, to several layers. All four functionals put every checked deposition from a halide, a carbonyl or RuO4 too far uphill, by about half of its enthalpy's mean size, so a lack of growth, or etching, may be false even where they agree. This model missed our pass mark against published processes (70% of each outcome right, and temperatures within 50 K, better than guessing their median and 75% in order). So did an earlier version, whose cases guided its changes. It ran at its own doses, on flat faces, and is fitted to no case, but wasn't built blind to any. Growth counted, self-limited or not, at any temperature that the paper tried, unless one foreign solid stayed favoured. The figures are rev-vdW-DF2's. Its new cases are too few for a pass. Of 6 processes that grew the metal, it grew it in 3, but all of those are just old cases with one more dose. In 6 that grew an oxide or a nitride, it grew no metal, but nothing else either. For 7 precursors, its temperatures of decomposition were a mean 219 K from the published ones (42% of the absolute temperature; +162 K with its sign), or 120 K (23%; +40 K) if their carbon can become graphite, against 85 K for guessing their median. Many of the published ones are only upper bounds, and one is disputed. On the old cases, which are no test of the changes, it grew the metal in 19 of the 24 that did (RPBE in 4, and rev-vdW-DF2 in 2 if every adsorbate crowds every other), and wrongly in 3 of the 11 that didn't. It was off by 78 K (16%; +58 K) in 18 lowest reported temperatures of growth, against 47 K for guessing, and by 267 K (50%; +255 K) in 8 of decomposition, or 126 K (24%; +37 K) with graphite, against 86 K. Temperatures outside 50 to 650 °C count as those ends, and without graphite 9 of the 15 precursors didn't decompose below 650 °C. Most of the processes that grew the metal burn the ligands of Ru, Rh or Ir, and none confirms the model's growth from a chloride, or of a silicide or an aluminide. The model also missed our pass mark on published processes for Co, Cu, Ni, Pt, W and four nitrides, with no silicide or aluminide among them. They were listed beforehand, but the model was then changed after runs on closely related cycles, and a few weren't calculated. In rev-vdW-DF2 it grew the metal in 13 of 15 that did (7 if every adsorbate crowds every other, and 4 in RPBE), though two of those were only a Cu precursor's own decomposition. The count stayed at 13 until more of nitrogen's steps were added, which made it 14, but that came after these results had been seen, so the gain is no test. It grew the metal in just 2 of 12 more that had been set aside as poorer tests. It grew a conducting nitride in 2 of 10 that did, and only from 450 °C. Of 28 that gave an oxide, another nitride or nothing, it wrongly grew the conductor in 11 (4 with that crowding), and nothing in 14. With O₂ or O₃ as the only co-reactant, all 12 processes of Co, Cu, Ni and W really gave oxides, but it gave the metal in 7. It was off by a mean 122 K (23% of the absolute temperature; +89 K with its sign) in 11 lowest reported temperatures of growth, most of all on the nitrides, against 79 K for guessing their median. In 11 temperatures of decomposition, many only bounds and none on Cu or Ni, it was off by 264 K (51%; +264 K), or 135 K (26%; +84 K) with graphite, against 66 K. Those figures count as 650 °C the 2 that didn't grow below that, and the 7 that didn't decompose (1 with graphite)."], "members": [{"member": "NiSi(010)", "note": "Perhaps lower in rev-vdW-DF2, r²SCAN+rVV10, optB88-vdW and RPBE. Any metal from the precursor by itself grows at this compound face's rates, though it would soon cover the face, so such growth may be false. The precursor's carbon has no sink in the model's main runs, so any that stays shuts the face, and limits the growth by assumption. A lack of deposition by the precursor alone, or a window's upper end, is therefore no sign that it's stable. In the other limit, if its carbon can also become graphite with no barrier, which may be too easy, the precursor alone first goes on depositing at 625 °C in rev-vdW-DF2. Only bare C atoms and chains become graphite, so any other fragments can jam the face, and delay that by over 100 K. Near or below the simulated amounts of N*, DFT's layers rebuild the face or react, so their saturation is unsure, and a real face may go on reacting."}, {"member": "NiSi(111)", "note": "None up to 923 K in RPBE. Perhaps lower in rev-vdW-DF2, r²SCAN+rVV10 and optB88-vdW. Any metal from the precursor by itself grows at this compound face's rates, though it would soon cover the face, so such growth may be false. The precursor's carbon has no sink in the model's main runs, so any that stays shuts the face, and limits the growth by assumption. A lack of deposition by the precursor alone, or a window's upper end, is therefore no sign that it's stable. In the other limit, if its carbon can also become graphite with no barrier, which may be too easy, the precursor alone first goes on depositing at 375 °C in rev-vdW-DF2. Only bare C atoms and chains become graphite, so any other fragments can jam the face, and delay that by over 100 K."}, {"member": "NiSi₂(111)", "note": "None up to 923 K in RPBE. With shared crowding, 448 K. Any metal from the precursor by itself grows at this compound face's rates, though it would soon cover the face, so such growth may be false. The precursor's carbon has no sink in the model's main runs, so any that stays shuts the face, and limits the growth by assumption. A lack of deposition by the precursor alone, or a window's upper end, is therefore no sign that it's stable. In the other limit, if its carbon can also become graphite with no barrier, which may be too easy, the precursor alone first goes on depositing at 400 °C in rev-vdW-DF2. Only bare C atoms and chains become graphite, so any other fragments can jam the face, and delay that by over 100 K.", "rev-vdW-DF2": 373.0, "r²SCAN+rVV10": 373.0, "optB88-vdW": 398.0}, {"member": "δ-Ni₂Si(100)", "note": "None up to 923 K in RPBE. Perhaps lower in rev-vdW-DF2. Any metal from the precursor by itself grows at this compound face's rates, though it would soon cover the face, so such growth may be false. At 250 to 275 °C in optB88-vdW the deposit rises in step with the precursor's dose, though the precursor alone deposits almost nothing. That run has only the shared steps, and may crowd the precursor's own O, N or Si differently, so either result may be false. The precursor's carbon has no sink in the model's main runs, so any that stays shuts the face, and limits the growth by assumption. A lack of deposition by the precursor alone, or a window's upper end, is therefore no sign that it's stable. In the other limit, if its carbon can also become graphite with no barrier, which may be too easy, the precursor alone first goes on depositing at 225 °C in rev-vdW-DF2. Only bare C atoms and chains become graphite, so any other fragments can jam the face, and delay that by over 100 K.", "r²SCAN+rVV10": 348.0, "optB88-vdW": 348.0}]}, {"quantity": "the lowest temperature at which the precursor by itself goes on depositing if its carbon can also become graphite with no barrier, in K", "methods_and_checks": ["Our own mean-field simulations of thermal ALD on one face of the film, every 25 °C from 50 to 650 °C, with rate constants from plane-wave DFT: rev-vdW-DF2's structures and vibrations, and each functional's single points. Doses are 10 Pa of the precursor for 2 s and 100 Pa of each co-reactant for 10 s. optB88-vdW is close kin to rev-vdW-DF2, and RPBE has no dispersion, which can give a molecule a false barrier to landing. The model has only the film's own surface and buries free carbon only where a quantity says so, so it can miss the decomposition that ends a real window. It assumes that by-products never return, so that an uphill cycle can run, that a dose of Si or B limits itself, and that just one layer of a compound film can react in a cycle, and mixes freely. It also assumes that H and a co-reactant's own species don't crowd the precursor's, though in DFT's layers they do. Many windows rest on that, so a note gives rev-vdW-DF2's value with shared crowding where it differs. Each cycle has its own list of steps, whose choice can change a carbon-bearing precursor's growth hundreds of times, and decide whether there is any. A full layer can jam, since a step's products need their whole size in it, which can give a false lack of growth. Growth can be very sensitive to those sizes: making one residue 7% smaller cut one cycle's a hundredfold, and giving fragments that differ only in H their own sizes, in place of one, moved some onsets by over 200 K, in several functionals alike. Growth counts as the film's where it's near its composition, the precursor doesn't go on depositing with its residues, and no one foreign solid stays favoured, with over one atom a nm² of its foreign elements on the face, through all the doses (in unlimited growth, the precursor's) of the last cycle, or of most of the last ones where they swing. One usually is after some dose, so a real film may be impure. Growth doesn't count as self-limited where a longer dose of the precursor, or of a co-reactant with Al or Zn, was found to raise the deposit steeply, to several layers. All four functionals put every checked deposition from a halide, a carbonyl or RuO4 too far uphill, by about half of its enthalpy's mean size, so a lack of growth, or etching, may be false even where they agree. This model missed our pass mark against published processes (70% of each outcome right, and temperatures within 50 K, better than guessing their median and 75% in order). So did an earlier version, whose cases guided its changes. It ran at its own doses, on flat faces, and is fitted to no case, but wasn't built blind to any. Growth counted, self-limited or not, at any temperature that the paper tried, unless one foreign solid stayed favoured. The figures are rev-vdW-DF2's. Its new cases are too few for a pass. Of 6 processes that grew the metal, it grew it in 3, but all of those are just old cases with one more dose. In 6 that grew an oxide or a nitride, it grew no metal, but nothing else either. For 7 precursors, its temperatures of decomposition were a mean 219 K from the published ones (42% of the absolute temperature; +162 K with its sign), or 120 K (23%; +40 K) if their carbon can become graphite, against 85 K for guessing their median. Many of the published ones are only upper bounds, and one is disputed. On the old cases, which are no test of the changes, it grew the metal in 19 of the 24 that did (RPBE in 4, and rev-vdW-DF2 in 2 if every adsorbate crowds every other), and wrongly in 3 of the 11 that didn't. It was off by 78 K (16%; +58 K) in 18 lowest reported temperatures of growth, against 47 K for guessing, and by 267 K (50%; +255 K) in 8 of decomposition, or 126 K (24%; +37 K) with graphite, against 86 K. Temperatures outside 50 to 650 °C count as those ends, and without graphite 9 of the 15 precursors didn't decompose below 650 °C. Most of the processes that grew the metal burn the ligands of Ru, Rh or Ir, and none confirms the model's growth from a chloride, or of a silicide or an aluminide. The model also missed our pass mark on published processes for Co, Cu, Ni, Pt, W and four nitrides, with no silicide or aluminide among them. They were listed beforehand, but the model was then changed after runs on closely related cycles, and a few weren't calculated. In rev-vdW-DF2 it grew the metal in 13 of 15 that did (7 if every adsorbate crowds every other, and 4 in RPBE), though two of those were only a Cu precursor's own decomposition. The count stayed at 13 until more of nitrogen's steps were added, which made it 14, but that came after these results had been seen, so the gain is no test. It grew the metal in just 2 of 12 more that had been set aside as poorer tests. It grew a conducting nitride in 2 of 10 that did, and only from 450 °C. Of 28 that gave an oxide, another nitride or nothing, it wrongly grew the conductor in 11 (4 with that crowding), and nothing in 14. With O₂ or O₃ as the only co-reactant, all 12 processes of Co, Cu, Ni and W really gave oxides, but it gave the metal in 7. It was off by a mean 122 K (23% of the absolute temperature; +89 K with its sign) in 11 lowest reported temperatures of growth, most of all on the nitrides, against 79 K for guessing their median. In 11 temperatures of decomposition, many only bounds and none on Cu or Ni, it was off by 264 K (51%; +264 K), or 135 K (26%; +84 K) with graphite, against 66 K. Those figures count as 650 °C the 2 that didn't grow below that, and the 7 that didn't decompose (1 with graphite)."], "members": [{"member": "NiSi(010)", "note": "No temperature can be given in r²SCAN+rVV10 and optB88-vdW. With shared crowding, none. Any metal from the precursor by itself grows at this compound face's rates, though it would soon cover the face, so such growth may be false. The precursor's carbon has no sink in the model's main runs, so any that stays shuts the face, and limits the growth by assumption. A lack of deposition by the precursor alone, or a window's upper end, is therefore no sign that it's stable. In the other limit, if its carbon can also become graphite with no barrier, which may be too easy, the precursor alone first goes on depositing at 625 °C in rev-vdW-DF2. Only bare C atoms and chains become graphite, so any other fragments can jam the face, and delay that by over 100 K. Near or below the simulated amounts of N*, DFT's layers rebuild the face or react, so their saturation is unsure, and a real face may go on reacting.", "rev-vdW-DF2": 898.0}, {"member": "NiSi(111)", "note": "No temperature can be given in RPBE. With shared crowding, none. Any metal from the precursor by itself grows at this compound face's rates, though it would soon cover the face, so such growth may be false. The precursor's carbon has no sink in the model's main runs, so any that stays shuts the face, and limits the growth by assumption. A lack of deposition by the precursor alone, or a window's upper end, is therefore no sign that it's stable. In the other limit, if its carbon can also become graphite with no barrier, which may be too easy, the precursor alone first goes on depositing at 375 °C in rev-vdW-DF2. Only bare C atoms and chains become graphite, so any other fragments can jam the face, and delay that by over 100 K.", "rev-vdW-DF2": 648.0, "r²SCAN+rVV10": 698.0, "optB88-vdW": 673.0}, {"member": "NiSi₂(111)", "note": "No temperature can be given in RPBE. With shared crowding, none. Any metal from the precursor by itself grows at this compound face's rates, though it would soon cover the face, so such growth may be false. The precursor's carbon has no sink in the model's main runs, so any that stays shuts the face, and limits the growth by assumption. A lack of deposition by the precursor alone, or a window's upper end, is therefore no sign that it's stable. In the other limit, if its carbon can also become graphite with no barrier, which may be too easy, the precursor alone first goes on depositing at 400 °C in rev-vdW-DF2. Only bare C atoms and chains become graphite, so any other fragments can jam the face, and delay that by over 100 K.", "rev-vdW-DF2": 673.0, "r²SCAN+rVV10": 698.0, "optB88-vdW": 648.0}, {"member": "δ-Ni₂Si(100)", "note": "No temperature can be given in RPBE. Any metal from the precursor by itself grows at this compound face's rates, though it would soon cover the face, so such growth may be false. At 250 to 275 °C in optB88-vdW the deposit rises in step with the precursor's dose, though the precursor alone deposits almost nothing. That run has only the shared steps, and may crowd the precursor's own O, N or Si differently, so either result may be false. The precursor's carbon has no sink in the model's main runs, so any that stays shuts the face, and limits the growth by assumption. A lack of deposition by the precursor alone, or a window's upper end, is therefore no sign that it's stable. In the other limit, if its carbon can also become graphite with no barrier, which may be too easy, the precursor alone first goes on depositing at 225 °C in rev-vdW-DF2. Only bare C atoms and chains become graphite, so any other fragments can jam the face, and delay that by over 100 K.", "rev-vdW-DF2": 498.0, "r²SCAN+rVV10": 523.0}]}, {"quantity": "the width of the film's window of self-limited growth up to 400 °C, in K (25 for each temperature in it)", "methods_and_checks": ["Our own mean-field simulations of thermal ALD on one face of the film, every 25 °C from 50 to 650 °C, with rate constants from plane-wave DFT: rev-vdW-DF2's structures and vibrations, and each functional's single points. Doses are 10 Pa of the precursor for 2 s and 100 Pa of each co-reactant for 10 s. optB88-vdW is close kin to rev-vdW-DF2, and RPBE has no dispersion, which can give a molecule a false barrier to landing. The model has only the film's own surface and buries free carbon only where a quantity says so, so it can miss the decomposition that ends a real window. It assumes that by-products never return, so that an uphill cycle can run, that a dose of Si or B limits itself, and that just one layer of a compound film can react in a cycle, and mixes freely. It also assumes that H and a co-reactant's own species don't crowd the precursor's, though in DFT's layers they do. Many windows rest on that, so a note gives rev-vdW-DF2's value with shared crowding where it differs. Each cycle has its own list of steps, whose choice can change a carbon-bearing precursor's growth hundreds of times, and decide whether there is any. A full layer can jam, since a step's products need their whole size in it, which can give a false lack of growth. Growth can be very sensitive to those sizes: making one residue 7% smaller cut one cycle's a hundredfold, and giving fragments that differ only in H their own sizes, in place of one, moved some onsets by over 200 K, in several functionals alike. Growth counts as the film's where it's near its composition, the precursor doesn't go on depositing with its residues, and no one foreign solid stays favoured, with over one atom a nm² of its foreign elements on the face, through all the doses (in unlimited growth, the precursor's) of the last cycle, or of most of the last ones where they swing. One usually is after some dose, so a real film may be impure. Growth doesn't count as self-limited where a longer dose of the precursor, or of a co-reactant with Al or Zn, was found to raise the deposit steeply, to several layers. All four functionals put every checked deposition from a halide, a carbonyl or RuO4 too far uphill, by about half of its enthalpy's mean size, so a lack of growth, or etching, may be false even where they agree. This model missed our pass mark against published processes (70% of each outcome right, and temperatures within 50 K, better than guessing their median and 75% in order). So did an earlier version, whose cases guided its changes. It ran at its own doses, on flat faces, and is fitted to no case, but wasn't built blind to any. Growth counted, self-limited or not, at any temperature that the paper tried, unless one foreign solid stayed favoured. The figures are rev-vdW-DF2's. Its new cases are too few for a pass. Of 6 processes that grew the metal, it grew it in 3, but all of those are just old cases with one more dose. In 6 that grew an oxide or a nitride, it grew no metal, but nothing else either. For 7 precursors, its temperatures of decomposition were a mean 219 K from the published ones (42% of the absolute temperature; +162 K with its sign), or 120 K (23%; +40 K) if their carbon can become graphite, against 85 K for guessing their median. Many of the published ones are only upper bounds, and one is disputed. On the old cases, which are no test of the changes, it grew the metal in 19 of the 24 that did (RPBE in 4, and rev-vdW-DF2 in 2 if every adsorbate crowds every other), and wrongly in 3 of the 11 that didn't. It was off by 78 K (16%; +58 K) in 18 lowest reported temperatures of growth, against 47 K for guessing, and by 267 K (50%; +255 K) in 8 of decomposition, or 126 K (24%; +37 K) with graphite, against 86 K. Temperatures outside 50 to 650 °C count as those ends, and without graphite 9 of the 15 precursors didn't decompose below 650 °C. Most of the processes that grew the metal burn the ligands of Ru, Rh or Ir, and none confirms the model's growth from a chloride, or of a silicide or an aluminide. The model also missed our pass mark on published processes for Co, Cu, Ni, Pt, W and four nitrides, with no silicide or aluminide among them. They were listed beforehand, but the model was then changed after runs on closely related cycles, and a few weren't calculated. In rev-vdW-DF2 it grew the metal in 13 of 15 that did (7 if every adsorbate crowds every other, and 4 in RPBE), though two of those were only a Cu precursor's own decomposition. The count stayed at 13 until more of nitrogen's steps were added, which made it 14, but that came after these results had been seen, so the gain is no test. It grew the metal in just 2 of 12 more that had been set aside as poorer tests. It grew a conducting nitride in 2 of 10 that did, and only from 450 °C. Of 28 that gave an oxide, another nitride or nothing, it wrongly grew the conductor in 11 (4 with that crowding), and nothing in 14. With O₂ or O₃ as the only co-reactant, all 12 processes of Co, Cu, Ni and W really gave oxides, but it gave the metal in 7. It was off by a mean 122 K (23% of the absolute temperature; +89 K with its sign) in 11 lowest reported temperatures of growth, most of all on the nitrides, against 79 K for guessing their median. In 11 temperatures of decomposition, many only bounds and none on Cu or Ni, it was off by 264 K (51%; +264 K), or 135 K (26%; +84 K) with graphite, against 66 K. Those figures count as 650 °C the 2 that didn't grow below that, and the 7 that didn't decompose (1 with graphite)."], "members": [{"member": "NiSi(010)", "note": "At 350 and 475 to 500 °C in RPBE the deposit's ratio of Si to Ni is over an eighth off 1, so some or all of it is another silicide or the metal, though it counts as NiSi. Any metal from the precursor by itself grows at this compound face's rates, though it would soon cover the face, so such growth may be false. The precursor's carbon has no sink in the model's main runs, so any that stays shuts the face, and limits the growth by assumption. A lack of deposition by the precursor alone, or a window's upper end, is therefore no sign that it's stable. In the other limit, if its carbon can also become graphite with no barrier, which may be too easy, the precursor alone first goes on depositing at 625 °C in rev-vdW-DF2. Only bare C atoms and chains become graphite, so any other fragments can jam the face, and delay that by over 100 K. Growth counts as self-limited at 225 to 400 °C in RPBE, though it's unlimited at a lower temperature. Only thresholds tell the two apart, so it may still rise in step with the dose. Near or below the simulated amounts of N*, DFT's layers rebuild the face or react, so their saturation is unsure, and a real face may go on reacting.", "rev-vdW-DF2": 0.0, "r²SCAN+rVV10": 0.0, "optB88-vdW": 0.0}, {"member": "NiSi(111)", "note": "Any metal from the precursor by itself grows at this compound face's rates, though it would soon cover the face, so such growth may be false. The precursor's carbon has no sink in the model's main runs, so any that stays shuts the face, and limits the growth by assumption. A lack of deposition by the precursor alone, or a window's upper end, is therefore no sign that it's stable. In the other limit, if its carbon can also become graphite with no barrier, which may be too easy, the precursor alone first goes on depositing at 375 °C in rev-vdW-DF2. Only bare C atoms and chains become graphite, so any other fragments can jam the face, and delay that by over 100 K. ", "rev-vdW-DF2": 0.0, "r²SCAN+rVV10": 0.0, "optB88-vdW": 0.0, "RPBE": 0.0}, {"member": "NiSi₂(111)", "note": "Any metal from the precursor by itself grows at this compound face's rates, though it would soon cover the face, so such growth may be false. The precursor's carbon has no sink in the model's main runs, so any that stays shuts the face, and limits the growth by assumption. A lack of deposition by the precursor alone, or a window's upper end, is therefore no sign that it's stable. In the other limit, if its carbon can also become graphite with no barrier, which may be too easy, the precursor alone first goes on depositing at 400 °C in rev-vdW-DF2. Only bare C atoms and chains become graphite, so any other fragments can jam the face, and delay that by over 100 K. Near or below the simulated amounts of Cl*, DFT's layers rebuild the face or react, so their saturation is unsure, and a real face may go on reacting.", "rev-vdW-DF2": 0.0, "r²SCAN+rVV10": 0.0, "optB88-vdW": 0.0, "RPBE": 0.0}, {"member": "δ-Ni₂Si(100)", "note": "Any metal from the precursor by itself grows at this compound face's rates, though it would soon cover the face, so such growth may be false. At 250 to 275 °C in optB88-vdW the deposit rises in step with the precursor's dose, though the precursor alone deposits almost nothing. That run has only the shared steps, and may crowd the precursor's own O, N or Si differently, so either result may be false. The precursor's carbon has no sink in the model's main runs, so any that stays shuts the face, and limits the growth by assumption. A lack of deposition by the precursor alone, or a window's upper end, is therefore no sign that it's stable. In the other limit, if its carbon can also become graphite with no barrier, which may be too easy, the precursor alone first goes on depositing at 225 °C in rev-vdW-DF2. Only bare C atoms and chains become graphite, so any other fragments can jam the face, and delay that by over 100 K. Growth counts as self-limited at 325 to 650 °C in r²SCAN+rVV10, though it's unlimited at a lower temperature. Only thresholds tell the two apart, so it may still rise in step with the dose. In rev-vdW-DF2 at 300 °C a dose converts or removes nearly all of the main solid in the one layer within reach, so with a deeper reach it might go on.", "rev-vdW-DF2": 0.0, "r²SCAN+rVV10": 0.0, "optB88-vdW": 0.0, "RPBE": 0.0}]}]}